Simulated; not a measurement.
{"formula": "Fr5I2Cl3", "space_group": "C2/m", "property": "Bader charges", "method": {"name": "r²SCAN+rVV10, with Bader's analysis of the density", "program": "our DFT code", "known_error": "In our tests on over 100 crystals, our DFT code's and VASP's mean charges of an element differed by 0.01 e in the median, and by about 0.3 e at most, in perchlorates, where our DFT code's match a calculation with all the electrons."}, "notes": ["A Bader charge is not an oxidation state: in a salt it's usually smaller, and in an alloy it also counts how the atoms share the space.", "Our own script averages the atoms' charges, and gives any maximum of the density on a bond between two like atoms of a non-metal or metalloid to those atoms.", "The values leave out spin–orbit coupling.", "The remaining notes are on the crystal's structure and ground state.", "Nearly all the compounds of Fr from which the hull is built are copies of like elements' compounds, so a missing competing phase is likelier than usual.", "The gap of a halide in r²SCAN+rVV10 is typically 25 to 35% too narrow, by our tests.", "With spin–orbit coupling a gap in r²SCAN+rVV10 is usually too narrow, so it needn't be nearer the real one than the gap without."], "structure": {"cell": {"a": 18.626, "b": 5.111, "c": 13.173, "beta": 126.13}, "sites": [["Fr", "2a", 0, 0, 0], ["Fr", "4i", 0.0877, 0, 0.4147], ["Fr", "4i", 0.2963, 0, 0.1926], ["I", "4i", 0.3323, 0, 0.7309], ["Cl", "2d", 0, 0.5, 0.5], ["Cl", "4i", 0.1161, 0, 0.8741]], "relaxed_in": "r²SCAN+rVV10", "starting_structure": "a guess, made by putting other elements into another crystal's structure, with its cell estimated from like compounds, by learned potentials and a fit to DFT's volumes"}, "values": {"mean_charges_e": {"Fr": 0.85, "I": -0.82, "Cl": -0.86}, "mean_basin_volumes_Å3": {"Fr": 46.0, "I": 62.3, "Cl": 39.7}}, "ground_state": {"method": "r²SCAN+rVV10", "program": "our DFT code", "energy_above_hull_meV_per_atom": 72, "magnetic_order": "none"}, "notes_on_the_results": {"notes": ["The basins leave out 7% of the cell, where the density is under 0.001 electrons per bohr³."]}, "run_times": {"this_property": ["Our DFT code, r²SCAN+rVV10 single point with Bader charges (10 atoms, 81 k-points): 19 s on 16 vCPUs (Intel Xeon)."]}}